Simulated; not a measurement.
{"property": "nucleation of a metal on a surface: a small cluster, flat against heaped", "metal": "Al", "atoms": 6, "substrate": "bare Si(100), with buckled dimers (p(2×2))", "series": ["Al clusters on bare Si(100), with buckled dimers (p(2×2)), by the number of atoms", "Clusters of 6 atoms on bare Si(100), with buckled dimers (p(2×2)), by the metal", "Clusters of 6 Al atoms, by the substrate"], "slab": "The slab was cut from the bulk crystal, with 7 atomic layers and an H-capped back. The lowest 2 layers and their H are held. Its cell has 72 atoms. The p(2×2) buckling stands in for the real face's closely related c(4×2).", "method": "Plane-wave PAW DFT, with a dipole correction, a 2×2 k-mesh shifted off Γ and 0.03 eV of Gaussian smearing, from which the energies are extrapolated to none. r²SCAN+rVV10 (cutoff 510 eV) chose the structures. PBEsol (510 eV) and rev-vdW-DF2 (510 eV) relaxed those again wherever they give a value, with no wider search. All are on r²SCAN+rVV10's lattice. HSE06+D3(BJ) (510 eV) gives single points on r²SCAN+rVV10's structures. In the DFT code each final energy had a search for lower electronic states with collinear spins, which doesn't try every magnetic order. There is no spin–orbit, zero-point or thermal term, and no vibrations were calculated. The free atom is in each method's lowest state, which needn't be the real atom's.", "search": "The learned potentials PET-MAD-S v1.6.0 and PET-OMat-S v1.0.0 (with D3) and a third one relaxed 490 random, grown and altered starts, and any that split or came within 4.3 Å of its periodic image was dropped. r²SCAN+rVV10 at 450 eV on a 1×1 k-mesh shifted off Γ began to relax 20 of their low structures, and went on with 5, of which 2 had the full settings. A potential also chose some of the relaxations' steps, but every structure here ends on DFT's own forces (at most 0.06 eV/Å, or 0.08 in the other relaxed methods). PBEsol's values for the flat cluster of 3 are from another structure, which another search had chosen, and which is 0.05 eV lower in that method. rev-vdW-DF2's values for the flat cluster of 3 are from another structure, which another search had chosen, and which is 0.05 eV lower in that method. The heaped cluster was relaxed from a structure that another search had found. In rev-vdW-DF2 the lone adatom is a lower one, at another site or spin than the one that is printed, from a separate search for its diffusion in the same cell. The clusters had no such search, so that is left out of the agreement on the binding's sign.", "definitions": "A cluster is heaped if an atom sits on top of others, or stands over 1.2 Å above one and clearly further from the slab, so an upright one counts. Any other is called flat, and can be tilted, puckered or even three-dimensional. Either may be a saddle. One under which a bond of the slab has parted counts apart, as reacted. Reactions, alloying and defects weren't searched for. But for their difference, the energies are of the lower of flat and heaped, and a positive binding is a gain.", "known_errors": "This method missed our own marks against measurements. In r²SCAN+rVV10, dimers' binding on metals had a median error of 47% (0.09 eV; always guessing the measured median gives 34%), too strong in 6 of 14, with the right sign in 10 of 11 changes over 0.1 eV. Lone atoms' binding, nearly all on metals, had a median error of 26% (0.53 eV; always guessing the measured median gives 15%), too strong in 21 of 26, with the right sign in 48 of 62 changes over 0.1 eV. Whether the flat cluster of six is the lower gave the observed wetting in 50 of 59 pairs, and wrongly said 'wets' in 9 and 'does not wet' in 0, while guessing that metals alone are wetted gets 50. No nitride, silica or passivated face was among these. A search of twice the effort from another seed, on 25 random pairs of this sort, ended over 0.1 eV lower for 8 of 129 structures and as much higher for 1 (by at most 1.2 eV, or 11% of that one's binding against free atoms). It found 6 forms that the first hadn't, and missed 3. With a denser mesh (and a metal one layer thicker) or a wider sheet, the binding per atom of 12 clusters of four against free atoms moved by at most 0.09 eV (2%). Heaped less flat moved by at most 0.11 eV (10% of its mean size), but for one case whose new search missed the lowest heap, by 2.0 eV.", "doubts": ["Some of these results are doubtful; see the notes after them."], "note": "Its flat form's atoms differ in height by 1.3 Å, so that form isn't a level layer.", "energies_eV": {"heaped less flat, for the whole cluster (positive if flat is lower)": {"r²SCAN+rVV10": 0.98, "PBEsol": 0.89, "rev-vdW-DF2": 0.97, "HSE06+D3(BJ)": 0.93}, "binding per atom, against lone adatoms": {"r²SCAN+rVV10": 0.46, "PBEsol": 0.39, "rev-vdW-DF2": 0.43, "HSE06+D3(BJ)": 0.56}, "binding of the last atom, against a lone adatom": {"r²SCAN+rVV10": -0.25, "PBEsol": -0.07, "rev-vdW-DF2": -0.02}, "energy per atom over the bulk metal": {"r²SCAN+rVV10": 0.0, "PBEsol": 0.06, "rev-vdW-DF2": -0.08}, "binding per atom, against free atoms": {"r²SCAN+rVV10": 3.74, "PBEsol": 3.75, "rev-vdW-DF2": 3.42, "HSE06+D3(BJ)": 3.7}, "binding against two clusters, of 4 and 2 atoms": {"r²SCAN+rVV10": -0.64, "PBEsol": -0.38, "rev-vdW-DF2": -0.23, "HSE06+D3(BJ)": -0.18}, "binding against two clusters, of 3 and 3 atoms": {"r²SCAN+rVV10": -0.98, "PBEsol": -0.51, "rev-vdW-DF2": -0.4}}, "agreement_on_the_sign": {"heaped less flat, for the whole cluster (positive if flat is lower)": "all 4 methods agree", "binding per atom, against lone adatoms": "all 3 methods agree"}, "structures_in_r²SCAN+rVV10": {"surface_cell_ang": [[10.87, 0.0], [0.0, 10.87]], "flat": {"shape": "three-dimensional", "raised_atoms": 0, "distances_between_neighbours_ang": [2.76, 2.76, 2.96, 2.97, 2.98, 2.98, 3.07], "each_atom's_nearest_in_the_slab_ang": ["Si 2.51, Si 2.52, Si 2.68", "Si 2.50, Si 2.50, Si 2.70", "Si 2.50, Si 2.50, Si 2.70", "Si 2.51, Si 2.51, Si 2.68", "Si 2.73, Si 2.73", "Si 2.73, Si 2.73"], "heights_over_the_clean_slab's_highest_atom_but_H_ang": [1.02, 0.89, 0.89, 1.02, 2.18, 2.18], "largest_move_of_a_slab_atom_but_H_ang": 0.68, "atoms'_Hirshfeld_moments_muB": [0.0, 0.0, 0.0, 0.0, 0.0, 0.0], "moment_of_the_cell_muB": 0.0, "highest_filled_and_lowest_empty_level_on_the_mesh_from_the_vacuum_eV": [-4.74, -3.97], "binding_within_the_cluster_lifted_off_and_frozen_eV": 8.73, "binding_of_that_frozen_cluster_to_the_slab_eV": 13.72, "distance_to_its_periodic_image_ang": 5.3, "atoms_from_its_middle_ang": ["Al -1.60 1.60 -0.34", "Al -3.55 3.55 -0.47", "Al 3.55 -3.55 -0.47", "Al 1.61 -1.61 -0.35", "Al -1.09 -1.08 0.82", "Al 1.08 1.09 0.82"], "nearest_slab_atoms_ang": ["Si 3.31 -5.82 -1.51", "Si 5.82 -3.31 -1.51", "Si -3.30 5.81 -1.51", "Si -5.81 3.30 -1.51", "Si 2.17 0.49 -1.62", "Si -2.17 -0.49 -1.62", "Si -0.49 -2.17 -1.62", "Si 0.49 2.17 -1.62", "Si 1.30 -1.30 -2.99", "Si -1.30 1.30 -2.99", "Si 4.17 -4.17 -3.03", "Si -4.17 4.17 -3.03"]}, "heaped": {"shape": "three-dimensional", "raised_atoms": 1, "distances_between_neighbours_ang": [2.49, 2.59, 2.62, 2.64, 2.65, 2.97, 3.16], "each_atom's_nearest_in_the_slab_ang": ["Si 2.43, Si 2.66", "Si 2.42, Si 2.74", "Si 2.56, Si 2.70, Si 2.70", "Si 2.98", "Si 2.46, Si 2.47, Si 2.63", "Si 2.39, Si 2.68"], "heights_over_the_clean_slab's_highest_atom_but_H_ang": [1.96, 1.24, 0.95, 2.47, 0.82, 1.48], "largest_move_of_a_slab_atom_but_H_ang": 0.6, "atoms'_Hirshfeld_moments_muB": [0.0, 0.0, 0.0, 0.0, 0.0, 0.0], "moment_of_the_cell_muB": 0.0, "highest_filled_and_lowest_empty_level_on_the_mesh_from_the_vacuum_eV": [-4.39, -3.54], "binding_within_the_cluster_lifted_off_and_frozen_eV": 10.28, "binding_of_that_frozen_cluster_to_the_slab_eV": 11.19, "distance_to_its_periodic_image_ang": 5.7, "atoms_from_its_middle_ang": ["Al -1.01 1.95 0.47", "Al 2.06 2.08 -0.25", "Al -0.49 -1.35 -0.54", "Al 0.93 0.24 0.99", "Al 1.44 -3.17 -0.67", "Al -2.92 0.26 0.00"], "nearest_slab_atoms_ang": ["Si -4.49 0.02 -1.79", "Si 2.72 3.82 -1.80", "Si -1.72 2.75 -1.71", "Si 1.02 -5.35 -1.74", "Si 3.67 -2.88 -1.67", "Si -2.67 -1.66 -1.86", "Si 1.96 -3.67 -3.19", "Si 0.06 0.99 -1.77", "Si -0.88 -0.78 -3.15", "Si 1.81 2.02 -3.08"]}}, "states_in_HSE06+D3(BJ)": {"flat": {"moment_of_the_cell_muB": 0.0, "highest_filled_and_lowest_empty_level_on_the_mesh_from_the_vacuum_eV": [-4.84, -3.74]}, "heaped": {"moment_of_the_cell_muB": 0.0, "highest_filled_and_lowest_empty_level_on_the_mesh_from_the_vacuum_eV": [-4.48, -3.31]}, "clean slab": {"band_edges_from_the_vacuum_on_a_2x2_mesh_through_Gamma_eV": [-5.52, -4.79]}, "D3's_part_of_heaped_less_flat_which_can_jump_with_coordination_eV": -0.05}, "lone_adatom": {"binding_against_the_free_atom_eV": {"r²SCAN+rVV10": 3.28, "PBEsol": 3.36, "rev-vdW-DF2": 3.0, "HSE06+D3(BJ)": 3.14}, "in_r²SCAN+rVV10": {"each_atom's_nearest_in_the_slab_ang": ["Si 2.47, Si 2.47, Si 2.78"], "heights_over_the_clean_slab's_highest_atom_but_H_ang": [1.08], "largest_move_of_a_slab_atom_but_H_ang": 0.45, "bader_charge_e": 1.1, "atoms'_Hirshfeld_moments_muB": [0.0], "moment_of_the_cell_muB": 1.0, "highest_filled_and_lowest_empty_level_on_the_mesh_from_the_vacuum_eV": [-4.85, -4.38]}}, "free_atom's_unpaired_electrons": {"r²SCAN+rVV10": 1.0, "PBEsol": 1.0, "rev-vdW-DF2": 1.0, "HSE06+D3(BJ)": 1.0}, "bulk_metal_cohesive_energy_eV": {"r²SCAN+rVV10": 3.74, "PBEsol": 3.81, "rev-vdW-DF2": 3.35}, "clean_slab_in_r²SCAN+rVV10": {"band_edges_from_the_vacuum_on_a_2x2_mesh_through_Gamma_eV": [-5.36, -4.98]}, "other_runs": "Those of the lone adatom, the clean slab and the other references are in this pair's record of two atoms, and each smaller cluster's in its own.", "notes_on_the_results": {"doubts": ["The program questioned the state or energy of the lone adatom in HSE06+D3(BJ) (dispersion_reference_change) and the clean slab in HSE06+D3(BJ) (dispersion_reference_change)."]}, "run_times": ["relaxations with a learned potential, and not DFT, 5 runs (78 atoms): 1 to 30 s each on one shared H100.", "search for a cluster's structures on the learned potential PET-MAD-S v1.6.0 (78 atoms): 566 s on 8 vCPUs (Intel Xeon).", "search for a cluster's structures on the learned potential PET-OMat-S v1.0.0 (78 atoms): 234 s on 8 vCPUs (Intel Xeon).", "r²SCAN+rVV10 points of a first look at a cluster, in the DFT code, 8 runs (78 atoms): 78 to 301 s each on 8 vCPUs (AMD EPYC, Intel Xeon).", "r²SCAN+rVV10 points of a first look at a cluster (first steps chosen on PET-OMat-S v1.0.0, corrected to them), in the DFT code, 6 runs (78 atoms): 68 to 220 s each on 8 vCPUs (AMD EPYC, Intel Xeon).", "r²SCAN+rVV10 points of a first look at a cluster (first steps chosen on PET-MAD-S v1.6.0, corrected to them), in the DFT code, 6 runs (78 atoms): 73 to 176 s each on 8 vCPUs (AMD EPYC, AMD EPYC 9755, Intel Xeon).", "r²SCAN+rVV10 points that relax a cluster, in the DFT code, 2 runs (78 atoms): 20 to 44 s each on 8 vCPUs (AMD EPYC, Intel Xeon).", "r²SCAN+rVV10 points that relax a cluster (first steps chosen on PET-OMat-S v1.0.0, corrected to them), in the DFT code, 2 runs (78 atoms): 54 to 96 s each on 8 vCPUs (Intel Xeon).", "r²SCAN+rVV10 points that relax a cluster (first steps chosen on PET-MAD-S v1.6.0, corrected to them), in the DFT code (78 atoms): 589 s on 8 vCPUs (Intel Xeon).", "r²SCAN+rVV10 points that relax a cluster, with the search for lower states, in the DFT code (78 atoms): 90 s on 16 vCPUs (AMD EPYC).", "r²SCAN+rVV10 points that relax a cluster, with the search for lower states (first steps chosen on PET-OMat-S v1.0.0, corrected to them), in the DFT code (78 atoms): 348 s on 16 vCPUs (Intel Xeon).", "PBEsol points that relax a cluster, with the search for lower states, in the DFT code (78 atoms): 65 s on 16 vCPUs (AMD EPYC).", "rev-vdW-DF2 points that relax a cluster, with the search for lower states, in the DFT code (78 atoms): 76 s on 16 vCPUs (AMD EPYC).", "HSE06+D3(BJ) single point of a cluster on its slab, with the search for lower states, in the DFT code, 2 runs (78 atoms): 640 to 767 s each on 32 vCPUs (AMD EPYC 9755).", "r²SCAN+rVV10 single points of a cluster lifted off its slab, with the search for lower states, in the DFT code, 2 runs (6 atoms): 464 to 1,175 s each on 8 vCPUs (AMD EPYC 9755).", "PBEsol points that relax a cluster, with the search for lower states (first steps chosen on PET-OMat-S v1.0.0, corrected to them), in the DFT code (78 atoms): 193 s on 16 vCPUs (Intel Xeon).", "rev-vdW-DF2 points that relax a cluster, with the search for lower states (first steps chosen on PET-OMat-S v1.0.0, corrected to them), in the DFT code (78 atoms): 212 s on 16 vCPUs (Intel Xeon).", "r²SCAN+rVV10 points that relax a cluster, with the search for lower states, in the DFT code (78 atoms): 14 s on one H100.", "PBEsol points that relax a cluster, with the search for lower states, in the DFT code (78 atoms): 17 s on one H100.", "rev-vdW-DF2 points that relax a cluster, with the search for lower states, in the DFT code (78 atoms): 15 s on one H100.", "HSE06+D3(BJ) single point of a cluster on its slab, with the search for lower states, in the DFT code (78 atoms): 30 s on one H100.", "r²SCAN+rVV10 single points of a cluster lifted off its slab, with the search for lower states, in the DFT code (6 atoms): 13 s on one H100."]}